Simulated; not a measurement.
{"material": "Fm-3m Co₂FeAl(110) on P2₁/c NdSe₂(100)", "family": "metals on semiconductors and insulators", "design": {"substrate": "NdSe2", "film": "Co2FeAl", "fit": 1}, "method": "One abrupt interface between two stoichiometric slabs in vacuum, at 0 K, with the film strained to the substrate. Indices are on the axes of each space group's standard setting. Each crystal was relaxed beforehand in r²SCAN+rVV10 in VASP. The learned potential PET-MAD ranked its faces and endings, and with D3 chose the arrangement, and but for magnetic metals and some other magnets set the film's thinning and inner displacements and each slab's far face, which DFT holds as they are. r²SCAN+rVV10 in our DFT code (PAW, 480 eV, dipole correction) relaxed up to 6 Å on each side of the interface, and the same atoms of each slab alone, for up to three pairs of endings. The values are those of the pair with the highest work of separation less the cost of its two cuts, which is the potential's less what the bare slabs gain in DFT. Band edges are those of the unstrained bulk crystals in HSE06, plus any spin–orbit shift from r²SCAN in VASP, lined up by the atoms' potentials in each slab's middle, and followed to the interface along any field there.", "check_against_measurements": {"summary": "The barriers were compared with published measurements on 249 pairs, whatever face was measured and with a pair's two barriers related by its measured gap, and were 0.45 eV off for electrons and 0.53 for holes (root mean square), with the largest misses on wide gaps. Their differences between two substrates under one metal beat predicting none, though for electrons only narrowly without the gaps of over 5 eV, but those between two metals on one substrate didn't: they were 0.44 eV off against 0.38, though 70% of those measured at 0.2 eV or more had the right sign. The works were compared with those of 62 pairs, mostly from liquid drops on ceramics or glass and then raised by 28% (the median by which the solid metals' calculated surface energies exceed their liquids' measured surface tensions), and were 0.76 J/m² too high on average, most of all on nitrides, SiC and diamond, and their differences were worse than predicting none (1.04 against 0.54 J/m²). The dipole is unchecked. Where two metals' barriers were calculated to differ by 0.65 eV or more, the measured difference was typically a third of that, so a ranking of metals is the calculation's, and may not hold in real contacts. The 25 electron barriers that were calculated at 0.6 eV or less, with 1.5 eV or more for holes, were 0.5 eV too low on average. About a fifth of the library was added after this comparison: most of its magnets, ordered alloys and semimetals, every crystal of over 24 atoms, and those with Pr, Nd or a noble gas. Eleven electron barriers with those metals, seven of them Cr's, were then 0.77 eV off, or 0.43 without Cr on BN, which was 2.2 eV too low. Three more were stopped unfinished.", "properties": {"electron barrier": {"bar": "missed, with an error in a change of substrate of 0.63 eV, against a bar of 0.40 and 1.31 for predicting no change", "least_change_taken_as_resolved": "0.65 eV"}, "hole barrier": {"bar": "missed, with an error in a change of substrate of 0.80 eV, against a bar of 0.40 and 1.71 for predicting no change", "least_change_taken_as_resolved": "0.8 eV"}}, "failed": {"a barrier's change between two metals on one substrate": "an error of 0.44 eV, against a bar of 0.40 and 0.38 for predicting no change", "work of separation": "an error in a change of 1.04 J/m², against a bar of 0.45 and 0.54 for predicting no change"}}, "known_limit": "Against measurements of liquid metals on crystals with a gap, this method's works of separation did worse than predicting no change. They are those of ideal, clean faces, and can be many times the measured ones, above all on diamond, SiC and nitrides.", "warnings": ["The 4f electrons of Nd are held in the core, as for a trivalent atom, by pslibrary's PAW files with an added f projector that was set by agreement with VASP.", "In real NdSe₂, 4f levels can lie inside this gap, which may then be narrower, and neither code has them.", "Nothing tests how far the two crystals would react in time, or whether this interface could be grown. Other faces, endings or oxygen contents can give very different values."], "caution": "Some of these results are doubtful; see the notes after them.", "substrate": {"formula": "NdSe2", "space_group": "P2_1/c", "lattice_lengths_A": [8.487, 4.184, 8.402], "face": "(100)", "cells_in_the_ending": 1, "outer_planes_before_relaxing": "Se₂, Nd₂ at 0.8 Å", "on_the_relaxed_bare_face": "each element's outermost atom lies at a depth of 0.0 Å for Se and 0.9 Å for Nd", "hse06_gap_eV": 0.44, "r2scan_rvv10_gap_without_spin_orbit_coupling_eV": 0.17, "spin_orbit_coupling_included": true, "bare_ionisation_energy_eV": 5.44, "bare_electron_affinity_eV": 5.0}, "film": {"formula": "Co2FeAl", "space_group": "Fm-3m", "lattice_lengths_A": [5.644, 5.644, 5.644], "face": "(110)", "cells_in_the_ending": 1, "outer_planes_before_relaxing": "Co₂FeAl, Co₂FeAl at 2.0 Å", "on_the_relaxed_bare_face": "each element's outermost atom lies at a depth of 0.0 Å for Al, 0.0 Å for Co and 0.1 Å for Fe", "note": "The lattice lengths are the unstrained crystal's, and the bare levels the strained film's.", "bare_work_function_eV": 4.8}, "fit": "3 cells of Co₂FeAl(110) on 2 of NdSe₂(100), with [1-10] along [010], in 70.3 Å² and 144 atoms; the film is strained by +4.9% and −0.8% in the plane and −2.3% along its normal", "values": {"electron_barrier_eV": -0.24, "hole_barrier_eV": 0.68, "work_of_separation_J_per_m2": 1.59, "shortest_distance_across_A": 2.37, "interface_dipole_eV": 0.04}, "standard_errors": {"electron_barrier_eV": 0.24, "hole_barrier_eV": 0.24, "interface_dipole_eV": 0.24}, "definitions": {"electron_barrier_eV": "The substrate's conduction edge less the Fermi level.", "hole_barrier_eV": "The Fermi level less the substrate's valence edge.", "work_of_separation_J_per_m2": "The energy to part the interface into two relaxed slabs, with the film still strained.", "shortest_distance_across_A": "The shortest distance between an atom of the substrate and one of the film.", "interface_dipole_eV": "How far joining raises the film's levels against the substrate's, from where a common vacuum level puts them.", "standard_errors": "Rough allowances for tied endings, a field in a slab, charge in r²SCAN's bands or a semimetal's gap on the k-mesh. They aren't statistical, and leave out the method's own error."}, "search": ["the learned potential PET-MAD, with D3's dispersion, relaxed 32 placings, and has a work of separation of 1.45 J/m² for this one", "NdSe₂ ends, before relaxing and in one cell of its face, in Se₂, Nd₂ at 0.8 Å", "Co₂FeAl ends, before relaxing and in one cell of its face, in Co₂FeAl, Co₂FeAl at 2.0 Å", "the potential has no spin, and was given La in place of Nd, Ni in place of Co and Cr in place of Fe", "in the search, ferromagnetic Co₂FeAl kept its bulk's structure throughout"], "other_endings": [], "bonding": "shortest distance across 2.37 Å (Co–Se, the film's atom first); contacts within 1.17 times their covalent radii and 0.7 Å of both atoms' shortest: Co–Se 8.5 per nm² at 2.37–2.63 Å, Fe–Se 4.3 per nm² at 2.47–2.82 Å, Al–Se 1.4 per nm² at 2.52 Å, Co–Nd 5.7 per nm² at 3.15–3.24 Å, Fe–Nd 2.8 per nm² at 3.27–3.29 Å, Al–Nd 2.8 per nm² at 3.29–3.33 Å", "structure": {"cell_A": [[4.184, 0.0, 0.0], [0.0, 16.805, 0.0], [0.0, 0.0, 50.4]], "symbols": "Se Se Nd Nd Se Se Se Se Nd Nd Se Se Se Se Nd Nd Se Se Se Se Nd Nd Se Se Se Se Nd Nd Se Se Se Se Nd Nd Se Se Se Se Nd Nd Se Se Se Se Nd Nd Se Se Se Se Nd Nd Se Se Se Se Nd Nd Se Se Se Se Nd Nd Se Se Se Se Nd Nd Se Se Co Co Fe Al Co Co Fe Al Co Co Fe Al Co Co Fe Al Co Co Fe Al Co Co Fe Al Co Co Fe Al Co Co Fe Al Co Co Fe Al Co Co Fe Al Co Co Fe Al Co Co Fe Al Co Co Fe Al Co Co Fe Al Co Co Fe Al Co Co Fe Al Co Co Fe Al Co Co Fe Al", "substrate_atoms": 72, "positions_from_the_learned_potential_A": [[1.09, 7.31, 7.47], [1.0, 3.11, 7.47], [3.27, 5.23, 8.35], [3.01, 1.03, 8.35], [1.33, 5.15, 10.69], [0.76, 0.95, 10.69], [2.86, 3.17, 10.72], [3.42, 7.38, 10.72], [0.92, 3.1, 13.08], [1.17, 7.3, 13.08], [3.11, 1.01, 13.88], [3.17, 5.22, 13.88], [1.07, 7.32, 16.12], [1.02, 3.12, 16.12], [3.26, 5.23, 16.91], [3.02, 1.03, 16.91], [1.34, 5.16, 19.22], [0.76, 0.96, 19.22], [2.85, 3.19, 19.26], [3.43, 7.39, 19.26], [0.92, 3.11, 21.57], [1.17, 7.32, 21.57], [3.11, 1.03, 22.36], [3.17, 5.23, 22.36], [1.07, 7.33, 24.6], [1.02, 3.13, 24.6], [3.26, 5.25, 25.39], [3.02, 1.05, 25.39], [1.36, 5.18, 27.8], [0.72, 0.97, 27.78], [2.91, 3.2, 27.85], [3.39, 7.37, 27.75], [0.93, 3.09, 30.12], [1.18, 7.34, 30.02], [3.07, 1.01, 30.82], [3.24, 5.37, 31.09], [1.09, 15.71, 7.47], [1.0, 11.51, 7.47], [3.27, 13.64, 8.35], [3.01, 9.44, 8.35], [1.33, 13.55, 10.69], [0.76, 9.35, 10.69], [2.86, 11.58, 10.72], [3.42, 15.78, 10.72], [0.92, 11.5, 13.08], [1.17, 15.7, 13.08], [3.11, 9.42, 13.88], [3.17, 13.62, 13.88], [1.07, 15.72, 16.12], [1.02, 11.52, 16.12], [3.26, 13.64, 16.91], [3.02, 9.44, 16.91], [1.34, 13.57, 19.22], [0.76, 9.36, 19.22], [2.85, 11.59, 19.26], [3.43, 15.79, 19.26], [0.92, 11.52, 21.57], [1.17, 15.72, 21.57], [3.11, 9.43, 22.36], [3.17, 13.64, 22.36], [1.07, 15.74, 24.6], [1.02, 11.54, 24.6], [3.26, 13.65, 25.39], [3.02, 9.45, 25.39], [1.38, 13.58, 27.8], [0.77, 9.39, 27.72], [2.95, 11.6, 27.79], [3.35, 15.77, 27.81], [1.02, 11.48, 30.08], [1.11, 15.71, 30.08], [3.19, 9.39, 30.72], [3.2, 13.53, 31.07], [2.67, 2.48, 42.93], [2.67, 5.28, 42.93], [0.58, 3.88, 42.93], [0.58, 6.68, 42.93], [0.58, 5.28, 40.98], [0.58, 2.48, 40.98], [2.67, 6.68, 40.98], [2.67, 3.88, 40.98], [2.67, 2.48, 39.03], [2.67, 5.28, 39.03], [0.58, 3.88, 39.03], [0.58, 6.68, 39.03], [0.58, 5.28, 37.08], [0.58, 2.48, 37.08], [2.67, 6.68, 37.08], [2.67, 3.88, 37.08], [2.67, 2.48, 35.13], [2.67, 5.28, 35.13], [0.58, 3.88, 35.13], [0.58, 6.68, 35.13], [0.58, 5.28, 33.18], [0.58, 2.48, 33.18], [2.67, 6.68, 33.18], [2.67, 3.88, 33.18], [2.67, 13.68, 42.93], [2.67, 16.48, 42.93], [0.58, 15.08, 42.93], [0.58, 1.08, 42.93], [0.58, 16.48, 40.98], [0.58, 13.68, 40.98], [2.67, 1.08, 40.98], [2.67, 15.08, 40.98], [2.67, 13.68, 39.03], [2.67, 16.48, 39.03], [0.58, 15.08, 39.03], [0.58, 1.08, 39.03], [0.58, 16.48, 37.08], [0.58, 13.68, 37.08], [2.67, 1.08, 37.08], [2.67, 15.08, 37.08], [2.67, 13.68, 35.13], [2.67, 16.48, 35.13], [0.58, 15.08, 35.13], [0.58, 1.08, 35.13], [0.58, 16.48, 33.18], [0.58, 13.68, 33.18], [2.67, 1.08, 33.18], [2.67, 15.08, 33.18], [2.67, 8.08, 42.93], [2.67, 10.88, 42.93], [0.58, 9.48, 42.93], [0.58, 12.28, 42.93], [0.58, 10.88, 40.98], [0.58, 8.08, 40.98], [2.67, 12.28, 40.98], [2.67, 9.48, 40.98], [2.67, 8.08, 39.03], [2.67, 10.88, 39.03], [0.58, 9.48, 39.03], [0.58, 12.28, 39.03], [0.58, 10.88, 37.08], [0.58, 8.08, 37.08], [2.67, 12.28, 37.08], [2.67, 9.48, 37.08], [2.67, 8.08, 35.13], [2.67, 10.88, 35.13], [0.58, 9.48, 35.13], [0.58, 12.28, 35.13], [0.58, 10.88, 33.18], [0.58, 8.08, 33.18], [2.67, 12.28, 33.18], [2.67, 9.48, 33.18]], "relaxed_positions_A": [[1.09, 7.31, 7.47], [1.0, 3.11, 7.47], [3.27, 5.23, 8.35], [3.01, 1.03, 8.35], [1.33, 5.15, 10.69], [0.76, 0.95, 10.69], [2.86, 3.17, 10.72], [3.42, 7.38, 10.72], [0.92, 3.1, 13.08], [1.17, 7.3, 13.08], [3.11, 1.01, 13.88], [3.17, 5.22, 13.88], [1.07, 7.32, 16.12], [1.02, 3.12, 16.12], [3.26, 5.23, 16.91], [3.02, 1.03, 16.91], [1.34, 5.16, 19.22], [0.76, 0.96, 19.22], [2.85, 3.19, 19.26], [3.43, 7.39, 19.26], [0.92, 3.11, 21.57], [1.17, 7.32, 21.57], [3.11, 1.03, 22.36], [3.17, 5.23, 22.36], [1.07, 7.33, 24.6], [1.02, 3.13, 24.6], [3.26, 5.25, 25.39], [3.02, 1.05, 25.39], [1.33, 5.2, 27.7], [0.77, 1.01, 27.72], [2.89, 3.2, 27.76], [3.38, 7.42, 27.74], [0.89, 3.15, 29.99], [1.16, 7.34, 29.99], [3.32, 0.97, 30.96], [3.06, 5.25, 30.8], [1.09, 15.71, 7.47], [1.0, 11.51, 7.47], [3.27, 13.64, 8.35], [3.01, 9.44, 8.35], [1.33, 13.55, 10.69], [0.76, 9.35, 10.69], [2.86, 11.58, 10.72], [3.42, 15.78, 10.72], [0.92, 11.5, 13.08], [1.17, 15.7, 13.08], [3.11, 9.42, 13.88], [3.17, 13.62, 13.88], [1.07, 15.72, 16.12], [1.02, 11.52, 16.12], [3.26, 13.64, 16.91], [3.02, 9.44, 16.91], [1.34, 13.57, 19.22], [0.76, 9.36, 19.22], [2.85, 11.59, 19.26], [3.43, 15.79, 19.26], [0.92, 11.52, 21.57], [1.17, 15.72, 21.57], [3.11, 9.43, 22.36], [3.17, 13.64, 22.36], [1.07, 15.74, 24.6], [1.02, 11.54, 24.6], [3.26, 13.65, 25.39], [3.02, 9.45, 25.39], [1.33, 13.59, 27.7], [0.77, 9.41, 27.7], [2.89, 11.6, 27.74], [3.39, 15.81, 27.76], [0.9, 11.54, 30.0], [1.18, 15.74, 29.98], [3.3, 9.38, 30.87], [3.04, 13.55, 30.81], [2.04, 2.37, 42.84], [2.04, 5.17, 42.84], [-0.05, 3.77, 42.84], [-0.05, 6.57, 42.84], [-0.05, 5.17, 40.89], [-0.05, 2.37, 40.89], [2.04, 6.57, 40.89], [2.04, 3.77, 40.89], [2.04, 2.37, 38.94], [2.04, 5.17, 38.94], [-0.05, 3.77, 38.94], [-0.05, 6.57, 38.94], [-0.05, 5.16, 36.93], [-0.04, 2.38, 36.94], [2.04, 6.57, 36.96], [2.05, 3.77, 36.96], [2.04, 2.34, 34.97], [2.05, 5.17, 34.95], [-0.05, 3.76, 34.94], [-0.05, 6.56, 34.93], [-0.05, 5.14, 32.92], [-0.04, 2.35, 32.93], [2.03, 6.59, 33.05], [2.03, 3.72, 33.06], [2.04, 13.57, 42.84], [2.04, 16.37, 42.84], [-0.05, 14.97, 42.84], [-0.05, 0.97, 42.84], [-0.05, 16.37, 40.89], [-0.05, 13.57, 40.89], [2.04, 0.97, 40.89], [2.04, 14.97, 40.89], [2.04, 13.57, 38.94], [2.04, 16.37, 38.94], [-0.05, 14.97, 38.94], [-0.05, 0.97, 38.94], [-0.04, 16.36, 36.94], [-0.05, 13.57, 36.93], [2.04, 0.97, 36.98], [2.05, 14.97, 36.96], [2.05, 13.56, 34.95], [2.04, 16.4, 34.98], [-0.05, 14.97, 34.94], [-0.05, 0.97, 34.97], [-0.03, 16.38, 32.92], [-0.05, 13.6, 32.92], [1.99, 0.97, 33.04], [2.03, 15.01, 33.08], [2.04, 7.97, 42.84], [2.04, 10.77, 42.84], [-0.05, 9.37, 42.84], [-0.05, 12.17, 42.84], [-0.05, 10.77, 40.89], [-0.05, 7.97, 40.89], [2.04, 12.17, 40.89], [2.04, 9.37, 40.89], [2.04, 7.97, 38.94], [2.04, 10.77, 38.94], [-0.05, 9.37, 38.94], [-0.05, 12.17, 38.94], [-0.04, 10.77, 36.93], [-0.04, 7.97, 36.93], [2.04, 12.17, 36.96], [2.05, 9.37, 36.95], [2.05, 7.95, 34.94], [2.05, 10.79, 34.94], [-0.06, 9.37, 34.95], [-0.05, 12.18, 34.93], [-0.02, 10.77, 32.92], [-0.01, 7.97, 32.92], [2.03, 12.14, 33.03], [1.99, 9.37, 33.02]], "largest_force_eV_per_A": 0.071}, "notes_on_the_results": {"warnings": ["The Fermi level has reached r²SCAN's own conduction band, whose carriers hold it back, so the barriers are less sure. The edges are read just behind the relaxed atoms.", "A negative barrier's size isn't reliable, since the edges were corrected after the charge had settled, and the k-mesh misses the band's extremum. It means that there is little or no barrier, and that the other is about the gap."]}, "run_times": ["structure search with the learned potential PET-MAD and D3 (144 atoms): 146 s on 16 vCPUs (AMD EPYC).", "r²SCAN+rVV10 potentials and edges of a bulk crystal in our DFT code (12 atoms): 17 s on 16 vCPUs (AMD EPYC).", "HSE06 band edges of a bulk crystal in our DFT code (12 atoms): 132 s on 16 vCPUs (Intel Xeon).", "r²SCAN+rVV10 relaxation of a slab in our DFT code, 4 runs (72 to 144 atoms): 97 to 3,891 s each on 16 vCPUs (AMD EPYC, Intel Xeon).", "r²SCAN+rVV10 single point of a slab in our DFT code (144 atoms): 1,224 s on 60 vCPUs (Intel Xeon).", "r²SCAN+rVV10 single point of a slab in our DFT code, 2 runs (72 atoms): 83 to 118 s each on 16 vCPUs (AMD EPYC)."]}